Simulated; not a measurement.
{"formula": "Fr2Al2As2O7", "space_group": "Imm2", "property": "Bader charges", "method": {"name": "r²SCAN, with Bader's analysis of the density", "program": "our DFT code", "known_error": "In our tests on over 100 crystals, our DFT code's and VASP's mean charges of an element differed by 0.01 e in the median, and by about 0.3 e at most, in perchlorates, where our DFT code's match a calculation with all the electrons."}, "notes": ["Sites are numbered by element in the order of the structure's list, and are given only where an element's atoms differ by 0.05 e or more.", "A Bader charge is not an oxidation state: in a salt it's usually smaller, and in an alloy it also counts how the atoms share the space.", "Our own script averages the atoms' charges, and gives any maximum of the density on a bond between two like atoms of a non-metal or metalloid to those atoms.", "The values leave out spin–orbit coupling.", "The remaining notes are on the crystal's structure and ground state.", "Nearly all the compounds of Fr from which the hull is built are copies of like elements' compounds, so a missing competing phase is likelier than usual.", "The gap in r²SCAN is typically 20 to 30% too narrow, by our tests."], "values": {"mean_charges_e": {"Fr": 0.89, "Al": 2.57, "As": 1.75, "O": -1.49}, "charges_of_unlike_sites_e": {"O1": -1.7, "O2": -1.45, "O3": -1.45}, "mean_basin_volumes_Å3": {"Fr": 40.6, "Al": 3.6, "As": 19.2, "O": 17.6}}, "structure": {"cell": {"a": 5.505, "b": 10.212, "c": 8.923}, "sites": [["Fr", "2a", 0, 0, 0], ["Fr", "2b", 0, 0.5, 0.1423], ["Al", "4d", 0, 0.161, 0.4071], ["As", "4d", 0, 0.301, 0.7262], ["O", "2a", 0, 0, 0.3496], ["O", "4d", 0, 0.1648, 0.6054], ["O", "8e", 0.2429, 0.251, 0.8428]], "relaxed_in": "r²SCAN", "starting_structure": "a guess, made by putting other elements into another crystal's structure, with its cell estimated from like compounds, by learned potentials and a fit to DFT's volumes"}, "ground_state": {"method": "r²SCAN", "program": "our DFT code", "energy_above_hull_meV_per_atom": 0, "magnetic_order": "none"}, "run_times": {"this_property": ["Our DFT code, r²SCAN single point with Bader charges (13 atoms, 192 k-points): 40 s on 4 vCPUs (Intel Xeon)."]}}